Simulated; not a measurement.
{"material": "P4/nmm SnO(001) on Fm-3m GeTe(100)", "family": "junctions of semiconductors and insulators", "design": {"substrate": "GeTe Fm-3m", "film": "SnO", "fit": 1}, "method": "One abrupt interface between two stoichiometric slabs in vacuum, at 0 K, with the film strained to the substrate. Indices are on the axes of each space group's standard setting. Each crystal was relaxed beforehand in r²SCAN+rVV10 in VASP. The learned potential PET-MAD ranked its faces and endings, and with D3 chose the arrangement, and but for magnetic metals and some other magnets set the film's thinning and inner displacements and each slab's far face, which DFT holds as they are. r²SCAN+rVV10 in our DFT code (PAW, 480 eV, dipole correction) relaxed up to 6 Å on each side of the interface, and the same atoms of each slab alone, for up to three pairs of endings. The values are those of the pair with the highest work of separation less the cost of its two cuts, which is the potential's less what the bare slabs gain in DFT. Band edges are those of the unstrained bulk crystals in HSE06, plus any spin–orbit shift from r²SCAN in VASP, lined up by the atoms' potentials in each slab's middle, and followed to the interface along any field there.", "check_against_measurements": {"summary": "The valence offsets were compared with published measurements on 103 pairs, whatever face was measured, and the conduction offsets on 40, many of them derived from measured gaps. They were 0.91 and 0.93 eV off (root mean square). Half of the valence offsets were within 0.38 eV, but 19 missed by over 1 eV, and the worst by 3.9 eV. Sorted afterwards, those with a face that is said to be made neutral by a partly filled plane, or with a warning of a field, did no better than predicting no change, and those with a gap of over 6 eV were about 1.2 eV off. The work and the dipole are unchecked. About a fifth of the library was added after this comparison: most of its magnets, ordered alloys and semimetals, every crystal of over 24 atoms, and those with Pr, Nd or a noble gas.", "properties": {"valence offset": {"bar": "missed, with a mean error in a change of 0.92 eV, against a bar of 0.35 and 1.76 for predicting no change", "least_change_taken_as_resolved": "0.95 eV"}, "conduction offset": {"bar": "missed, with a mean error in a change of 0.70 eV, against a bar of 0.35 and 1.42 for predicting no change", "least_change_taken_as_resolved": "0.95 eV"}}}, "known_limit": "Our DFT code often warns that a k-mesh, which is shifted off Γ, lacks the crystal's symmetry. For 107 bulk crystals with that warning, the HSE06 gaps were within 0.1 eV of VASP's. Its effect on the slabs is untested.", "warnings": ["Spin–orbit coupling may close or invert GeTe's gap, which these edges don't allow for, so they may be out by a few tenths of an eV.", "Nothing tests how far the two crystals would react in time, or whether this interface could be grown. Other faces, endings or oxygen contents can give very different values."], "caution": "Some of these results are doubtful; see the notes after them.", "substrate": {"formula": "GeTe", "space_group": "Fm-3m", "lattice_lengths_A": [5.945, 5.945, 5.945], "face": "(100)", "cells_in_the_ending": 1, "outer_planes_before_relaxing": "GeTe, GeTe at 3.0 Å", "on_the_relaxed_bare_face": "each element's outermost atom lies at a depth of 0.0 Å for Te and 0.2 Å for Ge", "hse06_gap_eV": 0.28, "r2scan_rvv10_gap_without_spin_orbit_coupling_eV": 0.12, "spin_orbit_coupling_included": true, "bare_ionisation_energy_eV": 4.28, "bare_electron_affinity_eV": 4.0}, "film": {"formula": "SnO", "space_group": "P4/nmm", "lattice_lengths_A": [3.797, 3.797, 4.771], "face": "(001)", "cells_in_the_ending": 1, "outer_planes_before_relaxing": "Sn, O₂ at 1.2 Å, Sn at 2.3 Å", "on_the_relaxed_bare_face": "each element's outermost atom lies at a depth of 0.0 Å for Sn and 1.2 Å for O", "note": "The lattice lengths are the unstrained crystal's, and the bare levels the strained film's.", "hse06_gap_eV": 0.24, "r2scan_rvv10_gap_without_spin_orbit_coupling_eV": -0.01, "spin_orbit_coupling_included": true, "bare_ionisation_energy_eV": 4.38, "bare_electron_affinity_eV": 4.14}, "fit": "5 cells of SnO(001) on 4 of GeTe(100), with [2-10] along [011], in 70.7 Å² and 164 atoms; the film is strained by −1.0% and −1.0% in the plane and +0.9% along its normal", "values": {"valence_offset_eV": -0.21, "conduction_offset_eV": -0.25, "work_of_separation_J_per_m2": 0.3, "shortest_distance_across_A": 3.66, "interface_dipole_eV": -0.12, "alignment": "staggered (type II), with the lower conduction edge in SnO and the higher valence edge in GeTe"}, "standard_errors": {"valence_offset_eV": 0.2, "conduction_offset_eV": 0.2, "interface_dipole_eV": 0.2}, "definitions": {"valence_offset_eV": "The film's valence edge less the substrate's.", "conduction_offset_eV": "The film's conduction edge less the substrate's.", "work_of_separation_J_per_m2": "The energy to part the interface into two relaxed slabs, with the film still strained.", "shortest_distance_across_A": "The shortest distance between an atom of the substrate and one of the film.", "interface_dipole_eV": "How far joining raises the film's levels against the substrate's, from where a common vacuum level puts them.", "standard_errors": "Rough allowances for tied endings, a field in a slab, charge in r²SCAN's bands or a semimetal's gap on the k-mesh. They aren't statistical, and leave out the method's own error."}, "search": ["the learned potential PET-MAD, with D3's dispersion, relaxed 32 placings, and has a work of separation of 0.26 J/m² for this one", "GeTe ends, before relaxing and in one cell of its face, in GeTe, GeTe at 3.0 Å", "SnO ends, before relaxing and in one cell of its face, in Sn, O₂ at 1.2 Å, Sn at 2.3 Å"], "other_endings": [], "bonding": "shortest distance across 3.66 Å (Sn–Ge, the film's atom first); contacts within 1.17 times their covalent radii and 0.7 Å of both atoms' shortest: none", "structure": {"cell_A": [[8.407, 0.0, 0.0], [0.0, 8.407, 0.0], [0.0, 0.0, 60.48]], "symbols": "Ge Te Ge Te Ge Te Ge Te Ge Te Ge Te Ge Te Ge Te Ge Te Ge Te Ge Te Ge Te Ge Te Ge Te Ge Te Ge Te Ge Te Ge Te Ge Te Ge Te Ge Te Ge Te Ge Te Ge Te Ge Te Ge Te Ge Te Ge Te Ge Te Ge Te Ge Te Ge Te Sn O O Sn Sn O O Sn Sn O O Sn Sn O O Sn Sn O O Sn Sn O O Sn Sn O O Sn Sn O O Sn Sn O O Sn Sn O O Sn Sn O O Sn Sn O O Sn Sn O O Sn Sn O O Sn Sn O O Sn Sn O O Sn Sn O O Sn Sn O O Sn Sn O O Sn Sn O O Sn Sn O O Sn Sn O O Sn Sn O O Sn Sn O O Sn Sn O O Sn", "substrate_atoms": 64, "positions_from_the_learned_potential_A": [[2.1, 2.27, 7.3], [0.0, 8.29, 7.13], [8.4, 0.09, 9.96], [2.1, 2.0, 10.08], [2.1, 2.1, 13.1], [0.0, 0.0, 13.1], [0.0, 0.0, 16.08], [2.1, 2.1, 16.08], [2.1, 2.1, 19.05], [0.0, 0.0, 19.05], [0.0, 0.0, 22.02], [2.1, 2.1, 22.02], [2.11, 2.01, 25.16], [8.4, 0.1, 25.11], [8.39, 8.21, 27.89], [2.11, 2.19, 27.98], [2.1, 6.47, 7.3], [0.0, 4.08, 7.13], [8.4, 4.3, 9.96], [2.1, 6.2, 10.08], [2.1, 6.31, 13.1], [0.0, 4.2, 13.1], [0.0, 4.2, 16.08], [2.1, 6.31, 16.08], [2.1, 6.31, 19.05], [0.0, 4.2, 19.05], [0.0, 4.2, 22.02], [2.1, 6.31, 22.02], [2.1, 6.19, 25.14], [8.4, 4.3, 25.07], [0.01, 4.0, 27.89], [2.1, 6.38, 27.96], [6.31, 2.27, 7.3], [4.2, 8.29, 7.13], [4.2, 0.09, 9.96], [6.31, 2.0, 10.08], [6.31, 2.1, 13.1], [4.2, 0.0, 13.1], [4.2, 0.0, 16.08], [6.31, 2.1, 16.08], [6.31, 2.1, 19.05], [4.2, 0.0, 19.05], [4.2, 0.0, 22.02], [6.31, 2.1, 22.02], [6.3, 2.02, 25.15], [4.2, 0.1, 25.06], [4.19, 8.22, 27.86], [6.3, 2.21, 27.95], [6.31, 6.47, 7.3], [4.2, 4.08, 7.13], [4.2, 4.3, 9.96], [6.31, 6.2, 10.08], [6.31, 6.31, 13.1], [4.2, 4.2, 13.1], [4.2, 4.2, 16.08], [6.31, 6.31, 16.08], [6.31, 6.31, 19.05], [4.2, 4.2, 19.05], [4.2, 4.2, 22.02], [6.31, 6.31, 22.02], [6.29, 6.2, 25.14], [4.2, 4.29, 25.03], [4.19, 4.04, 27.89], [6.27, 6.39, 27.94], [3.22, 1.97, 53.35], [2.38, 3.65, 52.17], [1.54, 1.13, 52.18], [0.7, 2.81, 51.01], [3.22, 1.96, 48.43], [2.38, 3.64, 47.26], [1.54, 1.12, 47.27], [0.69, 2.8, 46.1], [3.22, 1.96, 43.61], [2.38, 3.64, 42.45], [1.54, 1.12, 42.45], [0.69, 2.8, 41.29], [3.22, 1.96, 38.8], [2.38, 3.64, 37.63], [1.54, 1.12, 37.63], [0.69, 2.8, 36.47], [3.2, 2.0, 33.86], [2.38, 3.67, 32.64], [1.51, 1.18, 32.71], [0.65, 2.83, 31.54], [4.9, 7.01, 53.35], [4.06, 0.28, 52.17], [3.22, 6.17, 52.18], [2.38, 7.85, 51.01], [4.9, 7.0, 48.43], [4.06, 0.28, 47.26], [3.22, 6.16, 47.27], [2.38, 7.84, 46.1], [4.9, 7.0, 43.61], [4.06, 0.28, 42.45], [3.22, 6.16, 42.45], [2.38, 7.84, 41.29], [4.9, 7.0, 38.8], [4.06, 0.28, 37.63], [3.22, 6.16, 37.63], [2.38, 7.84, 36.47], [4.9, 6.97, 33.86], [4.04, 0.28, 32.78], [3.25, 6.15, 32.64], [2.39, 7.89, 31.54], [8.26, 0.28, 53.35], [7.42, 1.97, 52.17], [6.58, 7.85, 52.18], [5.74, 1.12, 51.01], [8.26, 0.28, 48.43], [7.42, 1.96, 47.26], [6.58, 7.84, 47.27], [5.74, 1.12, 46.1], [8.26, 0.28, 43.61], [7.42, 1.96, 42.45], [6.58, 7.84, 42.45], [5.74, 1.12, 41.29], [8.26, 0.28, 38.8], [7.42, 1.96, 37.63], [6.58, 7.84, 37.63], [5.74, 1.12, 36.47], [8.27, 0.3, 33.89], [7.38, 1.96, 32.72], [6.59, 7.82, 32.76], [5.72, 1.08, 31.56], [1.54, 5.33, 53.35], [0.7, 7.01, 52.17], [8.26, 4.49, 52.18], [7.42, 6.17, 51.01], [1.54, 5.32, 48.43], [0.69, 7.0, 47.26], [8.26, 4.48, 47.27], [7.42, 6.16, 46.1], [1.54, 5.32, 43.61], [0.69, 7.0, 42.45], [8.26, 4.48, 42.45], [7.42, 6.16, 41.29], [1.54, 5.32, 38.8], [0.69, 7.0, 37.63], [8.26, 4.48, 37.63], [7.42, 6.16, 36.47], [1.59, 5.33, 33.86], [0.75, 7.03, 32.75], [8.27, 4.5, 32.78], [7.47, 6.17, 31.56], [6.58, 3.65, 53.35], [5.74, 5.33, 52.17], [4.9, 2.81, 52.18], [4.06, 4.49, 51.01], [6.58, 3.64, 48.43], [5.74, 5.32, 47.26], [4.9, 2.8, 47.27], [4.06, 4.48, 46.1], [6.58, 3.64, 43.61], [5.74, 5.32, 42.45], [4.9, 2.8, 42.45], [4.06, 4.48, 41.29], [6.58, 3.64, 38.8], [5.74, 5.32, 37.63], [4.9, 2.8, 37.63], [4.06, 4.48, 36.47], [6.55, 3.65, 33.87], [5.75, 5.3, 32.66], [4.87, 2.8, 32.68], [4.07, 4.47, 31.49]], "relaxed_positions_A": [[2.1, 2.27, 7.3], [0.0, 8.29, 7.13], [8.4, 0.09, 9.96], [2.1, 2.0, 10.08], [2.1, 2.1, 13.1], [0.0, 0.0, 13.1], [0.0, 0.0, 16.08], [2.1, 2.1, 16.08], [2.1, 2.1, 19.05], [0.0, 0.0, 19.05], [0.0, 0.0, 22.02], [2.1, 2.1, 22.02], [2.11, 1.98, 25.18], [8.4, 0.04, 25.1], [8.39, 8.2, 27.84], [2.12, 2.12, 28.0], [2.1, 6.47, 7.3], [0.0, 4.08, 7.13], [8.4, 4.3, 9.96], [2.1, 6.2, 10.08], [2.1, 6.31, 13.1], [0.0, 4.2, 13.1], [0.0, 4.2, 16.08], [2.1, 6.31, 16.08], [2.1, 6.31, 19.05], [0.0, 4.2, 19.05], [0.0, 4.2, 22.02], [2.1, 6.31, 22.02], [2.1, 6.17, 25.17], [8.4, 4.24, 25.07], [0.01, 4.0, 27.83], [2.1, 6.31, 27.99], [6.31, 2.27, 7.3], [4.2, 8.29, 7.13], [4.2, 0.09, 9.96], [6.31, 2.0, 10.08], [6.31, 2.1, 13.1], [4.2, 0.0, 13.1], [4.2, 0.0, 16.08], [6.31, 2.1, 16.08], [6.31, 2.1, 19.05], [4.2, 0.0, 19.05], [4.2, 0.0, 22.02], [6.31, 2.1, 22.02], [6.3, 1.99, 25.17], [4.2, 0.04, 25.07], [4.18, 8.21, 27.82], [6.31, 2.14, 27.97], [6.31, 6.47, 7.3], [4.2, 4.08, 7.13], [4.2, 4.3, 9.96], [6.31, 6.2, 10.08], [6.31, 6.31, 13.1], [4.2, 4.2, 13.1], [4.2, 4.2, 16.08], [6.31, 6.31, 16.08], [6.31, 6.31, 19.05], [4.2, 4.2, 19.05], [4.2, 4.2, 22.02], [6.31, 6.31, 22.02], [6.29, 6.17, 25.16], [4.2, 4.24, 25.03], [4.19, 4.03, 27.82], [6.27, 6.33, 27.96], [3.22, 1.97, 53.23], [2.38, 3.65, 52.05], [1.54, 1.13, 52.05], [0.7, 2.81, 50.89], [3.22, 1.96, 48.3], [2.38, 3.64, 47.14], [1.54, 1.12, 47.14], [0.7, 2.8, 45.97], [3.22, 1.96, 43.49], [2.38, 3.64, 42.32], [1.54, 1.12, 42.32], [0.7, 2.8, 41.16], [3.22, 1.96, 38.67], [2.38, 3.64, 37.51], [1.54, 1.12, 37.51], [0.7, 2.8, 36.34], [3.2, 2.0, 33.83], [2.38, 3.67, 32.61], [1.51, 1.17, 32.68], [0.65, 2.83, 31.51], [4.9, 7.01, 53.23], [4.06, 0.29, 52.05], [3.22, 6.17, 52.05], [2.38, 7.86, 50.89], [4.9, 7.01, 48.3], [4.06, 0.28, 47.14], [3.22, 6.17, 47.14], [2.38, 7.85, 45.97], [4.9, 7.01, 43.49], [4.06, 0.28, 42.32], [3.22, 6.17, 42.32], [2.38, 7.85, 41.16], [4.9, 7.01, 38.67], [4.06, 0.28, 37.51], [3.22, 6.17, 37.51], [2.38, 7.85, 36.34], [4.9, 6.96, 33.84], [4.04, 0.27, 32.76], [3.25, 6.15, 32.61], [2.39, 7.89, 31.52], [8.27, 0.29, 53.23], [7.42, 1.97, 52.05], [6.58, 7.86, 52.05], [5.74, 1.13, 50.89], [8.26, 0.28, 48.3], [7.42, 1.96, 47.14], [6.58, 7.85, 47.14], [5.74, 1.12, 45.97], [8.26, 0.28, 43.49], [7.42, 1.96, 42.32], [6.58, 7.85, 42.32], [5.74, 1.12, 41.16], [8.26, 0.28, 38.67], [7.42, 1.96, 37.51], [6.58, 7.85, 37.51], [5.74, 1.12, 36.34], [8.27, 0.3, 33.86], [7.38, 1.96, 32.68], [6.6, 7.81, 32.72], [5.71, 1.07, 31.54], [1.54, 5.33, 53.23], [0.7, 7.01, 52.05], [8.26, 4.49, 52.05], [7.42, 6.17, 50.89], [1.54, 5.33, 48.3], [0.7, 7.01, 47.14], [8.26, 4.49, 47.14], [7.42, 6.17, 45.97], [1.54, 5.33, 43.49], [0.7, 7.01, 42.32], [8.26, 4.49, 42.32], [7.42, 6.17, 41.16], [1.54, 5.33, 38.67], [0.7, 7.01, 37.51], [8.26, 4.49, 37.51], [7.42, 6.17, 36.34], [1.59, 5.33, 33.83], [0.75, 7.03, 32.72], [8.27, 4.49, 32.75], [7.48, 6.17, 31.54], [6.58, 3.65, 53.23], [5.74, 5.33, 52.05], [4.9, 2.81, 52.05], [4.06, 4.49, 50.89], [6.58, 3.65, 48.3], [5.74, 5.33, 47.14], [4.9, 2.8, 47.14], [4.06, 4.49, 45.97], [6.58, 3.65, 43.49], [5.74, 5.33, 42.32], [4.9, 2.8, 42.32], [4.06, 4.49, 41.16], [6.58, 3.65, 38.67], [5.74, 5.33, 37.51], [4.9, 2.8, 37.51], [4.06, 4.49, 36.34], [6.55, 3.64, 33.83], [5.75, 5.29, 32.62], [4.87, 2.79, 32.64], [4.07, 4.47, 31.45]], "largest_force_eV_per_A": 0.022}, "notes_on_the_results": {"warnings": ["r²SCAN all but closes SnO's gap, so its edges are less sure.", "In r²SCAN's narrower gaps the two crystals' bands overlap, so charge that passes between them may make the offsets too small."]}, "run_times": ["structure search with the learned potential PET-MAD and D3 (164 atoms): 302 s on 16 vCPUs (AMD EPYC).", "r²SCAN+rVV10 potentials and edges of a bulk crystal in our DFT code, 2 runs (2 to 4 atoms): 3 to 7 s each on 16 vCPUs (AMD EPYC, Intel Xeon).", "HSE06 band edges of a bulk crystal in our DFT code, 2 runs (2 to 4 atoms): 5 to 8 s each on 16 vCPUs (AMD EPYC).", "r²SCAN+rVV10 relaxation of a slab in our DFT code, 3 runs (64 to 164 atoms): 84 to 1,488 s each on 16 vCPUs (AMD EPYC, Intel Xeon).", "r²SCAN+rVV10 single point of a slab in our DFT code (164 atoms): 373 s on 60 vCPUs (Intel Xeon).", "r²SCAN+rVV10 single point of a slab in our DFT code, 2 runs (64 to 100 atoms): 144 to 232 s each on 16 vCPUs (AMD EPYC, Intel Xeon)."]}